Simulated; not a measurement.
{"formula": "TaNb12Bi3", "space_group": "Pmmm", "property": "plasma frequency and Fermi velocity", "method": {"name": "r²SCAN", "program": "The DFT code and BoltzTraP2 26.3.1", "known_error": "In our tests on 28 metals, its plasma frequencies missed the measured ones by 13% in the median and were mostly too high, most of all in the magnets Fe and FeSn, at 1.7 and 2.6 times the measured."}, "notes": ["BoltzTraP2 interpolated the bands from 5517 irreducible k-points. The sums over the Fermi surface are at 300 K, without spin–orbit coupling. The plasma frequency is Drude's, unscreened. All electrons are taken to have one mean free path λ, which isn't calculated. Correlations that make electrons heavier are left out."], "values": {"plasma_frequency_eV": 1.9, "rms_fermi_velocity_1e5_m_per_s": 2.17, "resistivity_times_mean_free_path_1e-16_ohm_m2": 33.2, "lowest_plasma_frequency_eV": 1.81, "highest_plasma_frequency_eV": 1.98, "resistivity_times_mean_free_path_along_best_axis_1e-16_ohm_m2": 31.8, "resistivity_times_mean_free_path_along_worst_axis_1e-16_ohm_m2": 34.5}, "structure": {"cell": {"a": 5.339, "b": 5.343, "c": 10.671}, "sites": [["Ta", "1a", 0, 0, 0], ["Nb", "2k", 0.2408, 0.5, 0], ["Nb", "2l", 0.2513, 0.5, 0.5], ["Nb", "2s", 0.5, 0, 0.1189], ["Nb", "2s", 0.5, 0, 0.3739], ["Nb", "4u", 0, 0.2433, 0.2444], ["Bi", "1c", 0, 0, 0.5], ["Bi", "2t", 0.5, 0.5, 0.2488]], "relaxed_in": "r²SCAN", "starting_structure": "a guess, made by putting other elements into another crystal's structure, and relaxing or resizing it with learned potentials"}, "ground_state": {"method": "r²SCAN", "program": "dft", "energy_above_hull_meV_per_atom": 0, "magnetic_order": "none"}, "notes_on_the_results": {"notes": ["The plasma frequency is 1.98 eV along b, 1.92 along a and 1.81 along c, with a root mean square of 1.90. On their own k-mesh, these sums have 0.56 states per eV and atom at the Fermi level.", "The resistivity times λ is 31.8 × 10⁻¹⁶ Ω m² along a, 33.4 along b and 34.5 along c, with a harmonic mean of 33.2."]}, "run_times": {"this_property": ["r²SCAN single point with band energies, 18 runs (16 atoms, 144 k-points): from 13 s (bands at 50 k-points) to 68 s (bands at 683 k-points) on 16 vCPUs (AMD EPYC), summing to 12 min.", "BoltzTraP2, band interpolation and Boltzmann transport, 5 runs (16 atoms, 13 bands): from 3 s (125 irreducible k-points) to 29 s (2,047 irreducible k-points) on 4 vCPUs (AMD EPYC), summing to 46 s.", "BoltzTraP2, band interpolation and Boltzmann transport (16 atoms, 13 bands, 5,517 irreducible k-points): 1.8 min on 32 vCPUs (AMD EPYC).", "Together these used 4.1 vCPU-hours."]}}